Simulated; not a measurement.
{"material": "F-43m AlAs(110) on P-4m2 InGaP₂(112) [zincblende (110)]", "family": "junctions of semiconductors and insulators", "design": {"substrate": "InGaP2", "film": "AlAs", "fit": 1}, "method": "One abrupt interface between two stoichiometric slabs in vacuum, at 0 K, with the film strained to the substrate. Indices are on the axes of each space group's standard setting. Each crystal was relaxed beforehand in r²SCAN+rVV10 in VASP. The learned potential PET-MAD ranked its faces and endings, and with D3 chose the arrangement, and but for magnetic metals and some other magnets set the film's thinning and inner displacements and each slab's far face, which DFT holds as they are. r²SCAN+rVV10 in our DFT code (PAW, 480 eV, dipole correction) relaxed up to 6 Å on each side of the interface, and the same atoms of each slab alone, for up to three pairs of endings. The values are those of the pair with the highest work of separation less the cost of its two cuts, which is the potential's less what the bare slabs gain in DFT. Band edges are those of the unstrained bulk crystals in HSE06, plus any spin–orbit shift from r²SCAN in VASP, lined up by the atoms' potentials in each slab's middle, and followed to the interface along any field there.", "check_against_measurements": {"summary": "The valence offsets were compared with published measurements on 103 pairs, whatever face was measured, and the conduction offsets on 40, many of them derived from measured gaps. They were 0.91 and 0.93 eV off (root mean square). Half of the valence offsets were within 0.38 eV, but 19 missed by over 1 eV, and the worst by 3.9 eV. Sorted afterwards, those with a face that is said to be made neutral by a partly filled plane, or with a warning of a field, did no better than predicting no change, and those with a gap of over 6 eV were about 1.2 eV off. The work and the dipole are unchecked. About a fifth of the library was added after this comparison: most of its magnets, ordered alloys and semimetals, every crystal of over 24 atoms, and those with Pr, Nd or a noble gas.", "properties": {"valence offset": {"bar": "missed, with a mean error in a change of 0.92 eV, against a bar of 0.35 and 1.76 for predicting no change", "least_change_taken_as_resolved": "0.95 eV"}, "conduction offset": {"bar": "missed, with a mean error in a change of 0.70 eV, against a bar of 0.35 and 1.42 for predicting no change", "least_change_taken_as_resolved": "0.95 eV"}}}, "known_limit": "Our DFT code often warns that a k-mesh, which is shifted off Γ, lacks the crystal's symmetry. For 107 bulk crystals with that warning, the HSE06 gaps were within 0.1 eV of VASP's. Its effect on the slabs is untested.", "warnings": ["InGaP₂ is a small ordered cell, which stands for a crystal whose mixed atoms are usually disordered. Its gap and band edges may differ from a random one's by a few tenths of an eV.", "Nothing tests how far the two crystals would react in time, or whether this interface could be grown. Other faces, endings or oxygen contents can give very different values."], "substrate": {"formula": "InGaP2", "space_group": "P-4m2", "lattice_lengths_A": [3.985, 3.985, 5.709], "face": "(112)", "cells_in_the_ending": 1, "outer_planes_before_relaxing": "InGaP₂, InGaP₂ at 2.1 Å", "on_the_relaxed_bare_face": "each element's outermost atom lies at a depth of 0.0 Å for P, 0.7 Å for In and 0.8 Å for Ga", "hse06_gap_eV": 1.78, "r2scan_rvv10_gap_without_spin_orbit_coupling_eV": 1.39, "spin_orbit_coupling_included": true, "bare_ionisation_energy_eV": 5.57, "bare_electron_affinity_eV": 3.79}, "film": {"formula": "AlAs", "space_group": "F-43m", "lattice_lengths_A": [5.667, 5.667, 5.667], "face": "(110)", "cells_in_the_ending": 1, "outer_planes_before_relaxing": "AlAs, AlAs at 2.0 Å", "on_the_relaxed_bare_face": "each element's outermost atom lies at a depth of 0.0 Å for As and 0.7 Å for Al", "note": "The lattice lengths are the unstrained crystal's, and the bare levels the strained film's.", "hse06_gap_eV": 1.98, "r2scan_rvv10_gap_without_spin_orbit_coupling_eV": 1.76, "spin_orbit_coupling_included": true, "bare_ionisation_energy_eV": 5.75, "bare_electron_affinity_eV": 3.77}, "fit": "2 cells of AlAs(110) on 1 of InGaP₂(112), with [001] along [1-10], in 45.2 Å² and 80 atoms; the film is strained by +0.1% and −0.6% in the plane and +0.3% along its normal", "values": {"valence_offset_eV": -0.2, "conduction_offset_eV": 0.0, "work_of_separation_J_per_m2": 1.94, "shortest_distance_across_A": 2.36, "interface_dipole_eV": -0.02, "alignment": "between types I and II, as the two conduction edges are nearly level"}, "standard_errors": {}, "definitions": {"valence_offset_eV": "The film's valence edge less the substrate's.", "conduction_offset_eV": "The film's conduction edge less the substrate's.", "work_of_separation_J_per_m2": "The energy to part the interface into two relaxed slabs, with the film still strained.", "shortest_distance_across_A": "The shortest distance between an atom of the substrate and one of the film.", "interface_dipole_eV": "How far joining raises the film's levels against the substrate's, from where a common vacuum level puts them."}, "search": ["the learned potential PET-MAD, with D3's dispersion, relaxed 32 placings, and has a work of separation of 1.93 J/m² for this one", "InGaP₂ ends, before relaxing and in one cell of its face, in InGaP₂, InGaP₂ at 2.1 Å", "AlAs ends, before relaxing and in one cell of its face, in AlAs, AlAs at 2.0 Å", "InGaP₂'s indices are on its ordered cell's axes, and its (112) is the (110) face of its parent zincblende"], "other_endings": [], "bonding": "shortest distance across 2.36 Å (Al–P, the film's atom first); contacts within 1.17 times their covalent radii and 0.7 Å of both atoms' shortest: Al–P 4.4 per nm² at 2.36 Å, As–Ga 2.2 per nm² at 2.47 Å, As–In 2.2 per nm² at 2.60 Å", "structure": {"cell_A": [[5.635, 0.0, 0.0], [0.0, 8.022, 0.0], [0.0, 0.0, 51.84]], "symbols": "P In Ga P P In Ga P P In Ga P P In Ga P P In Ga P P In Ga P P In Ga P P In Ga P P In Ga P P In Ga P P In Ga P Al As Al As Al As Al As Al As Al As Al As Al As Al As Al As Al As Al As Al As Al As Al As Al As Al As Al As", "substrate_atoms": 44, "positions_from_the_learned_potential_A": [[4.18, 1.66, 6.64], [5.26, 3.82, 7.3], [5.23, 7.75, 7.37], [3.95, 5.89, 6.79], [1.4, 7.71, 8.86], [2.82, 1.78, 8.82], [2.81, 5.79, 8.89], [1.41, 3.87, 9.04], [4.22, 5.73, 10.84], [5.62, 7.84, 10.96], [5.62, 3.8, 10.96], [4.18, 1.89, 10.99], [1.41, 3.74, 12.85], [2.82, 5.83, 12.94], [2.82, 1.82, 12.94], [1.41, 7.92, 13.02], [4.23, 1.76, 14.86], [-0.0, 3.85, 14.94], [-0.0, 7.86, 14.94], [4.23, 5.95, 15.03], [1.41, 7.8, 16.86], [2.82, 1.87, 16.95], [2.82, 5.89, 16.95], [1.41, 3.97, 17.03], [4.23, 5.83, 18.87], [-0.0, 7.92, 18.95], [-0.0, 3.91, 18.95], [4.23, 1.99, 19.04], [1.41, 3.85, 20.87], [2.82, 5.94, 20.96], [2.82, 1.93, 20.96], [1.41, 0.01, 21.04], [4.22, 1.86, 22.88], [5.63, 3.95, 22.96], [5.63, 7.96, 22.95], [4.23, 6.04, 23.05], [1.4, 7.89, 24.86], [2.82, 1.96, 24.97], [2.81, 5.98, 24.97], [1.42, 4.06, 25.04], [4.16, 5.9, 26.93], [0.01, 7.95, 26.96], [5.63, 4.03, 26.94], [4.29, 2.07, 27.02], [2.48, 6.0, 44.52], [1.33, 8.0, 45.2], [0.11, 8.0, 43.07], [4.33, 5.99, 42.96], [2.89, 6.0, 40.95], [1.47, 8.0, 40.99], [0.09, 8.0, 38.97], [4.32, 6.0, 38.97], [2.91, 6.0, 36.96], [1.5, 8.0, 36.96], [0.09, 8.0, 34.95], [4.32, 6.0, 34.95], [2.92, 6.0, 32.94], [1.5, 8.0, 32.96], [0.1, 8.01, 30.96], [4.33, 5.99, 30.93], [2.91, 5.96, 28.93], [1.59, 8.0, 29.02], [2.48, 1.99, 44.52], [1.33, 3.99, 45.2], [0.11, 3.99, 43.07], [4.33, 1.98, 42.96], [2.89, 1.99, 40.95], [1.47, 3.99, 40.99], [0.09, 3.99, 38.97], [4.32, 1.99, 38.97], [2.91, 1.99, 36.96], [1.5, 3.99, 36.96], [0.09, 3.99, 34.95], [4.32, 1.99, 34.95], [2.91, 1.99, 32.95], [1.51, 3.99, 32.95], [0.09, 3.99, 30.97], [4.32, 1.99, 30.94], [2.92, 2.04, 28.94], [1.45, 4.0, 28.94]], "relaxed_positions_A": [[4.18, 1.66, 6.64], [5.26, 3.82, 7.3], [5.23, 7.75, 7.37], [3.95, 5.89, 6.79], [1.4, 7.71, 8.86], [2.82, 1.78, 8.82], [2.81, 5.79, 8.89], [1.41, 3.87, 9.04], [4.22, 5.73, 10.84], [5.62, 7.84, 10.96], [5.62, 3.8, 10.96], [4.18, 1.89, 10.99], [1.41, 3.74, 12.85], [2.82, 5.83, 12.94], [2.82, 1.82, 12.94], [1.41, 7.92, 13.02], [4.23, 1.76, 14.86], [0.0, 3.85, 14.94], [0.0, 7.86, 14.94], [4.23, 5.95, 15.03], [1.41, 7.8, 16.86], [2.82, 1.87, 16.95], [2.82, 5.89, 16.95], [1.41, 3.97, 17.03], [4.23, 5.83, 18.87], [0.0, 7.92, 18.95], [0.0, 3.91, 18.95], [4.23, 1.99, 19.04], [1.41, 3.85, 20.87], [2.82, 5.94, 20.96], [2.82, 1.93, 20.96], [1.41, 0.01, 21.04], [4.22, 1.86, 22.88], [5.63, 3.95, 22.96], [5.63, 7.96, 22.95], [4.23, 6.04, 23.05], [1.4, 7.89, 24.86], [2.82, 1.96, 24.97], [2.81, 5.98, 24.97], [1.42, 4.06, 25.04], [4.16, 5.9, 26.93], [0.01, 7.95, 26.96], [5.63, 4.03, 26.94], [4.29, 2.07, 27.02], [2.48, 6.0, 44.52], [1.33, 8.0, 45.2], [0.11, 8.0, 43.07], [4.33, 5.99, 42.96], [2.89, 6.0, 40.95], [1.47, 8.0, 40.99], [0.09, 8.0, 38.97], [4.32, 6.0, 38.97], [2.91, 6.0, 36.96], [1.5, 8.0, 36.96], [0.09, 8.0, 34.95], [4.32, 6.0, 34.95], [2.92, 6.0, 32.94], [1.5, 8.0, 32.96], [0.1, 8.01, 30.96], [4.33, 5.99, 30.93], [2.91, 5.96, 28.93], [1.59, 8.0, 29.02], [2.48, 1.99, 44.52], [1.33, 3.99, 45.2], [0.11, 3.99, 43.07], [4.33, 1.98, 42.96], [2.89, 1.99, 40.95], [1.47, 3.99, 40.99], [0.09, 3.99, 38.97], [4.32, 1.99, 38.97], [2.91, 1.99, 36.96], [1.5, 3.99, 36.96], [0.09, 3.99, 34.95], [4.32, 1.99, 34.95], [2.91, 1.99, 32.95], [1.51, 3.99, 32.95], [0.09, 3.99, 30.97], [4.32, 1.99, 30.94], [2.92, 2.04, 28.94], [1.45, 4.0, 28.94]], "largest_force_eV_per_A": 0.056}, "run_times": ["structure search with the learned potential PET-MAD and D3 (80 atoms): 140 s on 16 vCPUs (Intel Xeon).", "r²SCAN+rVV10 potentials and edges of a bulk crystal in our DFT code, 2 runs (2 to 4 atoms): 4 to 5 s each on 16 vCPUs (AMD EPYC).", "HSE06 band edges of a bulk crystal in our DFT code, 2 runs (2 to 4 atoms): 6 to 8 s each on 16 vCPUs (AMD EPYC).", "r²SCAN+rVV10 relaxation of a slab in our DFT code, 3 runs (36 to 80 atoms): 32 to 66 s each on 16 vCPUs (AMD EPYC, Intel Xeon).", "r²SCAN+rVV10 single point of a slab in our DFT code, 3 runs (36 to 80 atoms): 31 to 93 s each on 16 vCPUs (AMD EPYC)."]}